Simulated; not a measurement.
{"formula": "Ag5AtF4", "space_group": "C2/m", "property": "plasma frequency and Fermi velocity", "method": {"name": "r²SCAN", "program": "The DFT code and BoltzTraP2 26.3.1", "known_error": "In our tests on 28 metals, its plasma frequencies missed the measured ones by 13% in the median and were mostly too high, most of all in the magnets Fe and FeSn, at 1.7 and 2.6 times the measured."}, "notes": ["The remaining notes are on the crystal's structure and ground state.", "Nearly all the compounds of At from which the hull is built are copies of like elements' compounds, so a missing competing phase is likelier than usual.", "Spin–orbit coupling, left out unless a result names it, is strong in At. In our r²SCAN tests it raised four astatides' formation energies by 0.2 eV per At atom, lowered KAtF₄'s by as much, and narrowed the astatides' gaps by up to 0.9 eV.", "r²SCAN puts Cu's and Ag's filled d levels too high, so such a compound's gap is typically 1 to 2 eV too narrow, and can close."], "caution": "Some of these results are doubtful; see the notes after them.", "values": {"plasma_frequency_eV": null, "rms_fermi_velocity_1e5_m_per_s": null, "resistivity_times_mean_free_path_1e-16_ohm_m2": null}, "structure": {"cell": {"a": 9.85, "b": 4.044, "c": 9.83, "beta": 119.7}, "sites": [["Ag", "2a", 0, 0, 0], ["Ag", "4i", 0.2132, 0, 0.8444], ["Ag", "4i", 0.3571, 0, 0.6305], ["At", "2c", 0, 0, 0.5], ["F", "4i", 0.1729, 0, 0.2498], ["F", "4i", 0.4011, 0, 0.1125]], "relaxed_in": "r²SCAN", "starting_structure": "a guess, made by putting other elements into another crystal's structure, with its cell estimated from like compounds, by learned potentials and a fit to DFT's volumes"}, "ground_state": {"method": "r²SCAN", "program": "dft", "energy_above_hull_meV_per_atom": 18, "magnetic_order": "none"}, "notes_on_the_results": {"notes": ["BoltzTraP2 interpolated the bands from 2683 irreducible k-points. The sums over the Fermi surface are at 300 K, without spin–orbit coupling. The plasma frequency is Drude's, unscreened. All electrons are taken to have one mean free path λ, which isn't calculated. Correlations that make electrons heavier are left out. The figures below failed a check, so they are only a guide, and aren't given as values.", "The plasma frequency is 0.63 eV along b, 0.33 at 6° from a and 0.26 at 6° from the normal to the ab plane, with a root mean square of 0.44. The root-mean-square velocity is 2.78 × 10⁵ m/s. On their own k-mesh, these sums have 0.016 states per eV and atom at the Fermi level.", "The resistivity times λ is 385 × 10⁻¹⁶ Ω m² along b, 1600 at 5° from a and 3300 at 5° from the normal to the ab plane, with a harmonic mean of 848. A product of over 999 isn't given as a value, since it is only rough, and the k-mesh's noise can make it far too low.", "With under 0.02 states per eV and atom at the Fermi level the sums are unsure, since the k-meshes may miss or misjudge such small pockets of carriers. The valence and conduction bands overlap by next to nothing, if at all, so the number of carriers depends strongly on the temperature."]}, "run_times": {"this_property": ["r²SCAN single point with band energies, 9 runs (10 atoms, 288 k-points): from 13 s (bands at 134 k-points) to 2.9 min (bands at 913 k-points) on 16 vCPUs, summing to 8.9 min.", "BoltzTraP2, band interpolation and Boltzmann transport, 4 runs (10 atoms, 2 bands): from 3 s (134 irreducible k-points) to 37 s (2,683 irreducible k-points) on 4 vCPUs (AMD EPYC), summing to 50 s.", "Together these used 2.4 vCPU-hours."]}}